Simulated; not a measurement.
{"formula": "FrNa2NbSe4", "space_group": "I-42m", "property": "band gap", "method": {"name": "HSE06, without phonons or spin–orbit coupling, but for the values that name the coupling", "program": "dft", "known_error": "In our tests on 150 semiconductors to which it gave 1 to 4 eV, HSE06 missed the measured gap by 0.3 eV on average, and was up to about 1 eV too narrow in ionic ones."}, "notes": ["The change that spin–orbit coupling makes to the gap is from HSE06 made self-consistent with it.", "In our tests on 16 gaps under 4 eV, HSE06 with the coupling was 0.2 eV narrower than measured on average, and it can be 1 eV narrower in an ionic crystal.", "Coordinates of k are in the reciprocal axes of the conventional cell.", "The remaining notes are on the crystal's structure and ground state.", "Nearly all the compounds of Fr from which the hull is built are copies of like elements' compounds, so a missing competing phase is likelier than usual."], "structure": {"cell": {"a": 7.569, "c": 9.253}, "sites": [["Fr", "2a", 0, 0, 0], ["Na", "4d", 0, 0.5, 0.25], ["Nb", "2b", 0, 0, 0.5], ["Se", "8i", 0.1836, 0.1836, 0.35]], "relaxed_in": "r²SCAN+rVV10", "starting_structure": "a guess, made by putting other elements into another crystal's structure, with its cell estimated from like compounds, by learned potentials and a fit to DFT's volumes"}, "values": {"band_gap_eV": 2.56, "gap_type": "direct", "valence_top_at": "zone-boundary point k = (0, 0, 1)", "conduction_bottom_at": "zone-boundary point k = (0, 0, 1)", "least_direct_gap_eV": 2.56, "band_gap_with_spin_orbit_eV": 2.48, "least_direct_gap_with_spin_orbit_eV": 2.48}, "ground_state": {"method": "r²SCAN+rVV10", "program": "dft", "energy_above_hull_meV_per_atom": 34, "band_gap_eV": 2.02, "band_gap_with_spin_orbit_eV": 1.96, "magnetic_order": "none"}, "run_times": {"this_property": ["HSE06 single point with band energies, 2 runs (8 atoms): 11 s (16 k-points, bands at 1 k-point) and 20 s (45 k-points, bands at 4 k-points) on 16 vCPUs (Intel Xeon).", "HSE06+SOC single point with band energies (8 atoms, 16 k-points, bands at 1 k-point): 2.6 min on 32 vCPUs (AMD EPYC).", "Together these used 93 vCPU-minutes."]}}